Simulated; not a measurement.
{"series": "Diffusion of C as an interstitial along grain boundaries of RhAl (CsCl type)", "what_changes": "the boundary", "about": "These values are gathered from the members' own records, and the series may have further members that aren't given here. A pair of members is compared in the methods that have both. The methods disagree on it if two put it in opposite orders, each by more than any stated margin, and it's otherwise too close to tell if one is within that margin. Signs are counted likewise. A percentage is null where the mean size is within the margin. Agreement between methods doesn't show that they're right.", "quantities": [{"quantity": "migration barrier in the easiest direction, in eV", "methods_and_checks": ["r²SCAN forms and saddles in the DFT code, from a learned potential's search, with the other methods as single points on those structures, scaled to their own lattices. They're at 0 K, with one defect in a small periodic cell. Each migration barrier counts from the lowest state in its own cell, so a boundary that binds the mover can have a higher one than the crystal and still carry more. A migration barrier leaves out the cost of forming the defect. Antisites weren't sought beside a guest, while one of the host's own defects stands for any small group that was found with that atom less or more. Too few measurements could be compared to pass or fail our migration barriers in conducting compounds. The mean error of r²SCAN was 1.56 eV for 3 loosely measured activation energies of guests in films of TiN (205% of their size, with all of ours too high). Such measurements disagree widely, and a film may have open gaps between its grains."], "members": [{"member": "Σ3 (112)[1-10] symmetric tilt boundary", "r²SCAN": 1.63, "PBEsol": 1.56, "RPBE": 1.47}, {"member": "Σ5 (310)[001] symmetric tilt boundary", "r²SCAN": 0.67, "PBEsol": 0.58, "RPBE": 0.58}, {"member": "Σ3 (111)[1-10] symmetric tilt boundary", "r²SCAN": 0.9, "PBEsol": 0.77, "RPBE": 0.78}], "agreement": {"margin": 0.05, "all methods": {"on_each_member's_sign": {"agree": 3, "disagree": 0}, "on_each_pair's_order": {"agree": 3, "disagree": 0}}, "PBEsol against r²SCAN": {"on_each_member's_sign": {"agree": 3, "disagree": 0}, "on_each_pair's_order": {"agree": 3, "disagree": 0}, "mean_difference": -0.0967, "mean_absolute_difference_as_percent_of_the_mean_size": 9.1, "mean_absolute_difference_in_changes_between_members_as_percent_of_their_mean_size": 6.3}, "RPBE against r²SCAN": {"on_each_member's_sign": {"agree": 3, "disagree": 0}, "on_each_pair's_order": {"agree": 3, "disagree": 0}, "mean_difference": -0.123, "mean_absolute_difference_as_percent_of_the_mean_size": 11.6, "mean_absolute_difference_in_changes_between_members_as_percent_of_their_mean_size": 7.3}}}, {"quantity": "segregation energy of the lowest state, in eV (negative where it's bound)", "methods_and_checks": ["r²SCAN forms and saddles in the DFT code, from a learned potential's search, with the other methods as single points on those structures, scaled to their own lattices. They're at 0 K, with one defect in a small periodic cell. Each migration barrier counts from the lowest state in its own cell, so a boundary that binds the mover can have a higher one than the crystal and still carry more. A migration barrier leaves out the cost of forming the defect. Antisites weren't sought beside a guest, while one of the host's own defects stands for any small group that was found with that atom less or more. Too few measurements could be compared to pass or fail our migration barriers in conducting compounds. The mean error of r²SCAN was 1.56 eV for 3 loosely measured activation energies of guests in films of TiN (205% of their size, with all of ours too high). Such measurements disagree widely, and a film may have open gaps between its grains."], "members": [{"member": "Σ3 (112)[1-10] symmetric tilt boundary", "r²SCAN": -2.05, "PBEsol": -1.91, "RPBE": -1.81}, {"member": "Σ5 (310)[001] symmetric tilt boundary", "r²SCAN": -2.96, "PBEsol": -2.86, "RPBE": -2.52}, {"member": "Σ3 (111)[1-10] symmetric tilt boundary", "r²SCAN": -2.16, "PBEsol": -2.14, "RPBE": -1.9}], "agreement": {"margin": 0.05, "all methods": {"on_each_member's_sign": {"agree": 3, "disagree": 0}, "on_each_pair's_order": {"agree": 3, "disagree": 0}}, "PBEsol against r²SCAN": {"on_each_member's_sign": {"agree": 3, "disagree": 0}, "on_each_pair's_order": {"agree": 3, "disagree": 0}, "mean_difference": 0.0867, "mean_absolute_difference_as_percent_of_the_mean_size": 3.6, "mean_absolute_difference_in_changes_between_members_as_percent_of_their_mean_size": 13.2}, "RPBE against r²SCAN": {"on_each_member's_sign": {"agree": 3, "disagree": 0}, "on_each_pair's_order": {"agree": 3, "disagree": 0}, "mean_difference": 0.313, "mean_absolute_difference_as_percent_of_the_mean_size": 13.1, "mean_absolute_difference_in_changes_between_members_as_percent_of_their_mean_size": 22.0}}}, {"quantity": "migration barrier in the easiest direction less the perfect crystal's, in eV", "methods_and_checks": ["r²SCAN forms and saddles in the DFT code, from a learned potential's search, with the other methods as single points on those structures, scaled to their own lattices. They're at 0 K, with one defect in a small periodic cell. Each migration barrier counts from the lowest state in its own cell, so a boundary that binds the mover can have a higher one than the crystal and still carry more. A migration barrier leaves out the cost of forming the defect. Antisites weren't sought beside a guest, while one of the host's own defects stands for any small group that was found with that atom less or more. Too few measurements could be compared to pass or fail our migration barriers in conducting compounds. The mean error of r²SCAN was 1.56 eV for 3 loosely measured activation energies of guests in films of TiN (205% of their size, with all of ours too high). Such measurements disagree widely, and a film may have open gaps between its grains."], "members": [{"member": "Σ3 (112)[1-10] symmetric tilt boundary", "r²SCAN": 1.06, "PBEsol": 1.03, "RPBE": 0.99}, {"member": "Σ5 (310)[001] symmetric tilt boundary", "r²SCAN": 0.11, "PBEsol": 0.05, "RPBE": 0.11}, {"member": "Σ3 (111)[1-10] symmetric tilt boundary", "r²SCAN": 0.33, "PBEsol": 0.24, "RPBE": 0.31}], "agreement": {"margin": 0.05, "all methods": {"on_each_member's_sign": {"agree": 2, "disagree": 0, "too_close_to_tell": 1}, "on_each_pair's_order": {"agree": 3, "disagree": 0}}, "PBEsol against r²SCAN": {"on_each_member's_sign": {"agree": 2, "disagree": 0, "too_close_to_tell": 1}, "on_each_pair's_order": {"agree": 3, "disagree": 0}, "mean_difference": -0.06, "mean_absolute_difference_as_percent_of_the_mean_size": 12.0, "mean_absolute_difference_in_changes_between_members_as_percent_of_their_mean_size": 6.3}, "RPBE against r²SCAN": {"on_each_member's_sign": {"agree": 3, "disagree": 0}, "on_each_pair's_order": {"agree": 3, "disagree": 0}, "mean_difference": -0.03, "mean_absolute_difference_as_percent_of_the_mean_size": 6.0, "mean_absolute_difference_in_changes_between_members_as_percent_of_their_mean_size": 7.4}}}, {"quantity": "activation energy of that mover's dilute flux in the easiest direction less the perfect crystal's, in eV (with the segregation energy counted)", "methods_and_checks": ["r²SCAN forms and saddles in the DFT code, from a learned potential's search, with the other methods as single points on those structures, scaled to their own lattices. They're at 0 K, with one defect in a small periodic cell. Each migration barrier counts from the lowest state in its own cell, so a boundary that binds the mover can have a higher one than the crystal and still carry more. A migration barrier leaves out the cost of forming the defect. Antisites weren't sought beside a guest, while one of the host's own defects stands for any small group that was found with that atom less or more. Too few measurements could be compared to pass or fail our migration barriers in conducting compounds. The mean error of r²SCAN was 1.56 eV for 3 loosely measured activation energies of guests in films of TiN (205% of their size, with all of ours too high). Such measurements disagree widely, and a film may have open gaps between its grains."], "members": [{"member": "Σ3 (112)[1-10] symmetric tilt boundary", "r²SCAN": -0.98, "PBEsol": -0.88, "RPBE": -0.82}, {"member": "Σ5 (310)[001] symmetric tilt boundary", "r²SCAN": -2.86, "PBEsol": -2.8, "RPBE": -2.41}, {"member": "Σ3 (111)[1-10] symmetric tilt boundary", "r²SCAN": -1.82, "PBEsol": -1.9, "RPBE": -1.58}], "agreement": {"margin": 0.05, "all methods": {"on_each_member's_sign": {"agree": 3, "disagree": 0}, "on_each_pair's_order": {"agree": 3, "disagree": 0}}, "PBEsol against r²SCAN": {"on_each_member's_sign": {"agree": 3, "disagree": 0}, "on_each_pair's_order": {"agree": 3, "disagree": 0}, "mean_difference": 0.0267, "mean_absolute_difference_as_percent_of_the_mean_size": 4.2, "mean_absolute_difference_in_changes_between_members_as_percent_of_their_mean_size": 9.6}, "RPBE against r²SCAN": {"on_each_member's_sign": {"agree": 3, "disagree": 0}, "on_each_pair's_order": {"agree": 3, "disagree": 0}, "mean_difference": 0.283, "mean_absolute_difference_as_percent_of_the_mean_size": 15.0, "mean_absolute_difference_in_changes_between_members_as_percent_of_their_mean_size": 15.4}}}]}